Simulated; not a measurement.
{"property": "how strain changes a point defect's energies", "host": "polar Hf0.5Zr0.5O2 with its cations ordered", "formula": "HfZrO4", "defect": "Sc on a site of Hf paired with a vacancy of O", "symbol": "Sc_Hf–v_O", "method": "Plane-wave PAW DFT, in a supercell of 144 sites with one k-point away from Γ, Gaussian smearing of 0.01 eV and no symmetry, at 0 K and without vibrations, dispersion or spin–orbit coupling. Each charge starts from its own lowest site, structure and spin, which a search of many sites, rebonded shapes and random moves had found in r²SCAN and HSE06, without strain and with an older build. HSE06 relaxed the atoms to 0.005 eV/Å without strain, and to 0.01 at each strain of the series. DD-r²SCAN and r²SCAN each moved the atoms again, without strain. Each method has its own lattice and elastic constants, and its cutoff's middle is 510 eV in HSE06, 570 eV in DD-r²SCAN and 570 eV in r²SCAN. DD-r²SCAN is a dielectric-dependent global hybrid on r²SCAN, whose 20.5% of exact exchange is the inverse of r²SCAN's optical permittivity. Each relaxed cell was searched for lower electronic states, with an open shell's net spin held. A strained one starts from the unstrained structure and magnetic order, so another form may come lower under strain. Dipoles come from the stress less the perfect supercell's, averaged over the defect's own symmetry. Charged formation energies have Kumagai and Oba's correction, with r²SCAN's static permittivity and its slope in the strain. Their dipoles take the band edge's own slope, in place of the program's estimated offset.", "known_error": "Against measurements, and as a share of their mean size, HSE06 missed the volumes of 12 dopants in Si, Ge, GaAs and diamond by 20% on average, the pressure shifts of 16 levels in Si, Ge, GaAs and InP by 19%, and the traceless dipoles of 6 defects in Si and diamond by 26%, with every clear sign right. Most of those levels' shifts are largely the band's own. No other host was checked, and so no oxide or nitride.", "definitions": "Strain and stress are positive in tension. The conventional cell's a lies along x and its b in the plane of x and y, and tensors are listed as xx, yy, zz, yz, xz and xy. The elastic dipole is minus the formation energy's slope in the strain, with the atoms' chemical potentials fixed. The relaxation volume is that energy's slope in the pressure, where 1 Å³ is 6.24 meV/GPa. It's the crystal's change of volume at a fixed number of sites. An atom's listed neighbours are only its nearest, and may leave out bonds that are over about a tenth longer. So these volumes and the series leave out the new site that a vacancy's atom may take elsewhere, which its formation volume and enthalpy would include. A charged defect's values depend on where its electrons go, and have the Fermi level tied to the valence band's top unless they name the conduction band. Where a strain splits either edge, dipoles and slopes take its mean, while the series takes the highest valence state and the lowest conduction one. Under biaxial strain the crystal is a film on the named plane with a free face, and under uniaxial stress a bar along the named direction with free sides, both by linear elasticity. The values hold only for the printed form and its copies under the host's symmetry. Any form on an unlike site or along an unlike bond wasn't strained, though it can lie close in energy and have slopes of the other sign.", "notes": ["By the search it can also take the charge -3, -2 and +2, at which it wasn't strained.", "All the methods share a supercell and k-point that needn't have the host's symmetry. Where an unpaired electron has nearly equal orbitals to choose from, that can pick one or turn the dipole."], "host_crystal": {"space_group": "Pc", "a_b_c_Å": {"HSE06": [5.256, 5.046, 5.072], "DD-r²SCAN": [5.242, 5.034, 5.059], "r²SCAN": [5.265, 5.051, 5.078]}, "β_in_HSE06_degrees": 90.2, "volume_per_atom_Å3": {"HSE06": 11.21, "DD-r²SCAN": 11.13, "r²SCAN": 11.25}, "bulk_modulus_GPa": {"HSE06": 215, "DD-r²SCAN": 227, "r²SCAN": 214}, "elastic_constants_in_HSE06_GPa": {"C11": 370, "C12": 141, "C13": 105, "C22": 415, "C23": 132, "C25": 3, "C33": 406, "C35": 3, "C44": 95, "C46": -2, "C55": 88, "C66": 130}, "band_gap_eV": {"HSE06": 5.63, "DD-r²SCAN": 6.36, "r²SCAN": 4.47}, "gap_under_pressure_meV_per_GPa": {"HSE06": 10.9, "DD-r²SCAN": 13.5, "r²SCAN": 13.0}, "dipole_to_add_per_unit_charge_for_the_conduction_band_in_HSE06_eV": [-0.3, 3.6, 4.3, 0.0, 0.6, 0.0]}, "states": [{"charge": 1, "net_spin_μB": 0, "structure_in_HSE06": {"point_group_within_0.1_Å": "1", "in_words": "One Sc has 6 O at 2.05 to 2.27 Å, and lies 0.27 Å from a site of Hf, which in the perfect crystal has 7 neighbours at a mean 2.15 Å. A site of O, which in the perfect crystal has 3 neighbours at a mean 2.11 Å, is empty, with 1 Sc at 2.30 Å, 1 Zr at 2.35 Å and 1 Hf at 2.36 Å from its middle. The host's other largest moves are O by 0.35 Å.", "nearest_atoms_Å": ["Sc 0.50 -0.94 0.42", "O 1.67 -2.14 1.60", "O -0.98 -1.79 1.60", "O 1.51 -2.17 -0.96", "O 1.91 0.36 -0.49", "O 0.94 0.26 2.13", "O -1.17 2.97 -0.95", "O -1.14 -1.67 -0.97", "Hf -2.42 2.02 0.40", "Zr 0.15 2.04 -2.42"]}, "Bader_charges_and_volumes_in_HSE06": "Sc +2.15 e and 9.1 Å³; the perfect host's Hf +2.78 e and 9.7 Å³; the perfect host's O -1.38 e and 11.9 Å³; the perfect host's Zr +2.74 e and 9.8 Å³", "elastic_dipole_eV": {"HSE06": [-0.7, -1.4, 3.4, -2.0, -1.7, -3.4], "DD-r²SCAN": [-0.8, -1.3, 3.8, -2.0, -1.8, -3.4], "r²SCAN": [-0.5, -1.0, 3.6, -2.0, -1.8, -3.2]}, "relaxation_volume_Å3": {"HSE06": 0.4, "DD-r²SCAN": 0.5, "r²SCAN": 0.6}, "relaxation_volume_with_the_Fermi_level_at_the_conduction_band_Å3": {"HSE06": 2.2, "DD-r²SCAN": 2.6, "r²SCAN": 2.7}, "slopes_of_the_formation_energy": {"meV_per_%_of_biaxial_strain": {"(0 0 1)": {"HSE06": 40, "DD-r²SCAN": 44, "r²SCAN": 37}}, "meV_per_%_of_strain_under_uniaxial_stress": {"[1 0 0]": {"HSE06": 9, "DD-r²SCAN": 11, "r²SCAN": 9}}}}, {"charge": 0, "net_spin_μB": 1, "structure_in_HSE06": {"point_group_within_0.04_Å": "1", "in_words": "One Sc has 6 O at 2.11 to 2.28 Å, and lies on a site of Hf, which in the perfect crystal has 7 neighbours at a mean 2.15 Å. A site of O, which in the perfect crystal has 3 neighbours at a mean 2.11 Å, is empty, with 1 Sc at 2.17 Å, 1 Zr at 2.24 Å and 1 Hf at 2.25 Å from its middle. The largest moments, in μB, are 0.27 on Zr, 0.19 on Sc and 0.19 on Hf.", "nearest_atoms_Å": ["Sc 0.47 -0.89 0.39", "O -0.98 -1.81 1.60", "O 2.06 0.27 -0.45", "O 1.51 -2.20 -0.94", "O 1.67 -2.17 1.60", "O 0.95 0.21 2.16", "Hf -2.30 1.95 0.37", "Zr 0.12 1.94 -2.29", "O -1.15 -1.77 -0.95"]}, "Bader_charges_and_volumes_in_HSE06": "Sc +2.09 e and 9.6 Å³", "elastic_dipole_eV": {"HSE06": [-2.4, -0.9, 1.1, -1.2, -1.0, -1.5], "DD-r²SCAN": [-2.3, -0.7, 1.4, -1.1, -0.9, -1.5], "r²SCAN": [-2.1, -0.6, 1.5, -1.2, -1.0, -1.4]}, "relaxation_volume_Å3": {"HSE06": -0.6, "DD-r²SCAN": -0.4, "r²SCAN": -0.3}, "slopes_of_the_formation_energy": {"meV_per_%_of_biaxial_strain": {"(0 0 1)": {"HSE06": 39, "DD-r²SCAN": 38, "r²SCAN": 35}}, "meV_per_%_of_strain_under_uniaxial_stress": {"[1 0 0]": {"HSE06": 24, "DD-r²SCAN": 23, "r²SCAN": 22}}}}, {"charge": -1, "net_spin_μB": 0, "structure_in_HSE06": {"point_group_within_0.1_Å": "1", "in_words": "One Sc has 6 O at 2.05 to 2.23 Å, and lies on a site of Hf, which in the perfect crystal has 7 neighbours at a mean 2.15 Å. A site of O, which in the perfect crystal has 4 neighbours at a mean 2.19 Å, is empty, with 2 Zr at 2.07 to 2.21 Å, 1 Hf at 2.09 Å and 1 Sc at 2.35 Å from its middle.", "nearest_atoms_Å": ["Sc 0.81 0.52 0.66", "O -0.17 2.12 -0.17", "Zr -2.15 0.43 -1.92", "Hf -1.88 -1.86 0.55", "O -0.65 -0.53 1.77", "O 1.30 1.48 2.48", "O 2.52 1.52 -0.15", "O 1.78 -0.88 -0.67", "Zr 0.43 -1.88 -1.89", "O 2.02 -0.90 1.89"]}, "Bader_charges_and_volumes_in_HSE06": "Sc +2.13 e and 8.7 Å³", "elastic_dipole_eV": {"HSE06": [-3.2, 0.7, -2.6, 1.3, 1.0, 1.9], "DD-r²SCAN": [-2.8, 1.0, -2.5, 1.4, 1.0, 1.9], "r²SCAN": [-3.0, 0.8, -2.6, 1.3, 0.9, 1.9]}, "relaxation_volume_Å3": {"HSE06": -1.4, "DD-r²SCAN": -1.1, "r²SCAN": -1.3}, "relaxation_volume_with_the_Fermi_level_at_the_conduction_band_Å3": {"HSE06": -3.2, "DD-r²SCAN": -3.3, "r²SCAN": -3.4}, "slopes_of_the_formation_energy": {"meV_per_%_of_biaxial_strain": {"(0 0 1)": {"HSE06": 9, "DD-r²SCAN": 3, "r²SCAN": 6}}, "meV_per_%_of_strain_under_uniaxial_stress": {"[1 0 0]": {"HSE06": 30, "DD-r²SCAN": 27, "r²SCAN": 28}}}}], "levels": [{"transition": "(+1/0)", "above_the_valence_band_eV": {"HSE06": 4.08, "DD-r²SCAN": 4.4, "r²SCAN": 3.25}, "growth_of_its_distance_from_the_valence_band_meV_per_GPa": {"HSE06": -6, "DD-r²SCAN": -5, "r²SCAN": -6}, "growth_of_its_distance_from_the_conduction_band_meV_per_GPa": {"HSE06": 17, "DD-r²SCAN": 19, "r²SCAN": 19}}, {"transition": "(0/-1)", "notes": ["These charges' lowest forms are different centres, on unlike sites, along unlike axes or with their parts exchanged. So this level and its shifts hold only if the defect can move from one to the other."], "above_the_valence_band_eV": {"HSE06": 4.27, "DD-r²SCAN": 4.7, "r²SCAN": 3.49}, "growth_of_its_distance_from_the_valence_band_meV_per_GPa": {"HSE06": -5, "DD-r²SCAN": -5, "r²SCAN": -6}, "growth_of_its_distance_from_the_conduction_band_meV_per_GPa": {"HSE06": 16, "DD-r²SCAN": 18, "r²SCAN": 19}}], "agreement_of_the_methods": "Each of the defect's volumes and slopes has 3 methods. Of the 13 that aren't close to zero, they agree on every sign, and their range is a median 16% of the largest size. They agree on the order of the charges' volumes.", "series_in_HSE06": {"hydrostatic_pressure": {"volume_change_%": [-1.5, 0.0, 1.5], "pressure_GPa": [3.38, 0.0, -3.06], "band_gap_eV": [5.668, 5.627, 5.598], "charge_+1": {"change_in_formation_energy_meV": [3, 0, -14], "the_same_at_the_conduction_band_meV": [44, 0, -42], "mean_distance_from_Sc_to_its_6_nearest_O_Å": [2.111, 2.123, 2.135], "mean_distance_from_an_empty_site_of_O_to_its_neighbours_Å": [2.319, 2.338, 2.357]}, "charge_0": {"change_in_formation_energy_meV": [-15, 0, 7], "mean_distance_from_Sc_to_its_6_nearest_O_Å": [2.143, 2.154, 2.166], "mean_distance_from_an_empty_site_of_O_to_its_neighbours_Å": [2.2, 2.218, 2.237]}, "charge_-1": {"change_in_formation_energy_meV": [-30, 0, 27], "mean_distance_from_Sc_to_its_6_nearest_O_Å": [2.125, 2.134, 2.142], "mean_distance_from_an_empty_site_of_O_to_its_neighbours_Å": [2.164, 2.18, 2.195]}, "(+1/0)_above_the_valence_band_eV": [4.062, 4.08, 4.101], "(0/-1)_between_different_centres_above_the_valence_band_eV": [4.258, 4.273, 4.293]}, "biaxial_strain_on_(0 0 1)": {"strain_%": [-2.0, -1.0, 0.0, 1.0, 2.0], "stress_GPa": [-10.21, -4.89, 0.0, 4.36, 8.01], "volume_change_per_unit_strain": 1.42, "band_gap_eV": [5.648, 5.638, 5.627, 5.625, 5.643], "rise_of_the_valence_top_beyond_its_mean_slope_meV": [0, -1, 0, -4, -19], "charge_+1": {"change_in_formation_energy_meV": [-119, -51, 0, 30, 31], "the_same_at_the_conduction_band_meV": [-98, -40, 0, 28, 47], "mean_distance_from_Sc_to_its_6_nearest_O_Å": [2.103, 2.113, 2.123, 2.134, 2.145], "mean_distance_from_an_empty_site_of_O_to_its_neighbours_Å": [2.299, 2.318, 2.338, 2.358, 2.379]}, "charge_0": {"change_in_formation_energy_meV": [-119, -49, 0, 30, 43], "mean_distance_from_Sc_to_its_6_nearest_O_Å": [2.136, 2.145, 2.154, 2.164, 2.176], "mean_distance_from_an_empty_site_of_O_to_its_neighbours_Å": [2.183, 2.2, 2.218, 2.237, 2.255]}, "charge_-1": {"change_in_formation_energy_meV": [-60, -18, 0, 4, 6], "mean_distance_from_Sc_to_its_6_nearest_O_Å": [2.119, 2.127, 2.134, 2.141, 2.146], "mean_distance_from_an_empty_site_of_O_to_its_neighbours_Å": [2.148, 2.164, 2.18, 2.195, 2.21]}, "(+1/0)_above_the_valence_band_eV": [4.08, 4.083, 4.08, 4.08, 4.092], "(0/-1)_between_different_centres_above_the_valence_band_eV": [4.333, 4.304, 4.273, 4.247, 4.237]}, "uniaxial_stress_along_[1 0 0]": {"strain_%": [-1.0, 0.0, 1.0], "stress_GPa": [-3.24, 0.0, 2.98], "volume_change_per_unit_strain": 0.55, "band_gap_eV": [5.607, 5.627, 5.648], "charge_+1": {"change_in_formation_energy_meV": [-14, 0, 5], "the_same_at_the_conduction_band_meV": [-33, 0, 26], "mean_distance_from_Sc_to_its_6_nearest_O_Å": [2.118, 2.123, 2.128], "mean_distance_from_an_empty_site_of_O_to_its_neighbours_Å": [2.328, 2.338, 2.347]}, "charge_0": {"change_in_formation_energy_meV": [-27, 0, 21], "mean_distance_from_Sc_to_its_6_nearest_O_Å": [2.148, 2.154, 2.16], "mean_distance_from_an_empty_site_of_O_to_its_neighbours_Å": [2.211, 2.218, 2.224]}, "charge_-1": {"change_in_formation_energy_meV": [-33, 0, 26], "mean_distance_from_Sc_to_its_6_nearest_O_Å": [2.133, 2.134, 2.135], "mean_distance_from_an_empty_site_of_O_to_its_neighbours_Å": [2.173, 2.18, 2.187]}, "(+1/0)_above_the_valence_band_eV": [4.067, 4.08, 4.096], "(0/-1)_between_different_centres_above_the_valence_band_eV": [4.267, 4.273, 4.279]}}, "run_times": ["HSE06 relaxation and search for lower states of the perfect supercell, in the DFT code (144 atoms): 38 s on one H100.", "HSE06 relaxation and search for lower states, in the DFT code, 3 runs (143 atoms): 38 to 54 s each on one H100.", "HSE06 relaxations and searches for lower states under strain of the perfect supercell, in the DFT code, 2 runs (144 atoms): 71 to 140 s each on one H200.", "HSE06 relaxations and searches for lower states under strain of the perfect supercell, in the DFT code (144 atoms): 72 s on one H100.", "HSE06 relaxations and searches for lower states under strain, in the DFT code, 3 runs (143 atoms): 204 to 284 s each on one H100.", "DD-r²SCAN relaxation and search for lower states of the perfect supercell, in the DFT code (144 atoms): 51 s on one H100.", "DD-r²SCAN relaxation and search for lower states, in the DFT code, 3 runs (143 atoms): 49 to 74 s each on one H100.", "r²SCAN relaxation and search for lower states of the perfect supercell, in the DFT code (144 atoms): 185 s on 8 vCPUs (AMD EPYC).", "r²SCAN relaxation and search for lower states, in the DFT code, 3 runs (143 atoms): 343 to 565 s each on 8 vCPUs (AMD EPYC 9755)."]}